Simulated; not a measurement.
{"series": "Guests at the Σ5 (210)[001] symmetric tilt boundary of Ir (fcc)", "what_changes": "the guest", "about": "These values are gathered from the members' own records, and the series may have further members that aren't given here. A pair of members is compared in the methods that have both. The methods disagree on it if two put it in opposite orders, each by more than any stated margin, and it's otherwise too close to tell if one is within that margin. Signs are counted likewise. A percentage is null where the mean size is within the margin. Agreement between methods doesn't show that they're right.", "quantities": [{"quantity": "segregation energy, in eV: the guest's lowest form at the boundary less its lowest in the bulk, so negative where it's bound", "methods_and_checks": [{"for": ["H", "B", "C", "N", "O", "F", "Mg", "Al", "Si", "P", "S", "Cl", "Sc", "Ti", "Cu", "Zn", "Ge", "Nb", "Mo", "Ru", "Ag", "In", "Sn", "Ta", "W", "Pt", "Th"], "about": "r²SCAN relaxations, from a learned potential's search, with the other methods as single points on those structures, scaled to their own lattices. They're at 0 K, with one guest in a small periodic cell. In our tests on 14 cases in metals, twice the area moved the lowest segregation energy by 0.04 eV on average (6% of the mean size, and at most 0.20 eV), and the change in the work of separation by 0.05 eV on average (5% of the mean size, and at most 0.39 eV). Harder searches on other potentials found a form over 0.05 eV lower, in the bulk or at the boundary, in none of 40 random cases, and on the faces in 1 of 40. This sort missed its lab check, of segregation energies in metals. Differences between guests' enthalpies in one metal were off by 0.43 eV, or 139% of their measured size. The median of three of our higher-energy boundaries stood for a polycrystal. Ours is the lowest site's energy at 0 K, while a measurement is made hot, and averages over many sites."}, {"for": ["Mn", "Co"], "about": "r²SCAN relaxations, from a learned potential's search, with the other methods as single points on those structures, scaled to their own lattices. They're at 0 K, with one guest in a small periodic cell. In our tests on 14 cases in metals, twice the area moved the lowest segregation energy by 0.04 eV on average (6% of the mean size, and at most 0.20 eV), and the change in the work of separation by 0.05 eV on average (5% of the mean size, and at most 0.39 eV). Harder searches on other potentials found a form over 0.05 eV lower, in the bulk or at the boundary, in none of 40 random cases, and on the faces in 1 of 40. This sort missed its lab check, of segregation energies in metals. Differences between guests' enthalpies in one metal were off by 0.43 eV, or 139% of their measured size. The median of three of our higher-energy boundaries stood for a polycrystal. Ours is the lowest site's energy at 0 K, while a measurement is made hot, and averages over many sites."}], "members": [{"member": "H", "r²SCAN": -0.9, "PBEsol": -0.88, "RPBE": -0.82}, {"member": "B", "r²SCAN": -1.85, "PBEsol": -1.9, "RPBE": -1.69}, {"member": "C", "r²SCAN": -1.7, "PBEsol": -1.71, "RPBE": -1.52}, {"member": "N", "r²SCAN": -1.22, "PBEsol": -1.41, "RPBE": -1.12}, {"member": "O", "r²SCAN": -1.36, "PBEsol": -1.55, "RPBE": -1.24}, {"member": "F", "r²SCAN": -1.41, "PBEsol": -1.43, "RPBE": -1.34}, {"member": "Mg", "r²SCAN": -0.52, "PBEsol": -0.59, "RPBE": -0.59}, {"member": "Al", "r²SCAN": -0.41, "PBEsol": -0.46, "RPBE": -0.39}, {"member": "Si", "r²SCAN": -1.28, "PBEsol": -1.28, "RPBE": -1.21}, {"member": "P", "r²SCAN": -2.19, "PBEsol": -2.13, "RPBE": -1.97}, {"member": "S", "r²SCAN": -2.0, "PBEsol": -1.91, "RPBE": -1.79}, {"member": "Cl", "r²SCAN": -2.0, "PBEsol": -1.78, "RPBE": -1.85}, {"member": "Sc", "r²SCAN": -0.77, "PBEsol": -0.81, "RPBE": -0.8}, {"member": "Ti", "r²SCAN": -0.12, "PBEsol": -0.12, "RPBE": -0.11}, {"member": "Mn", "r²SCAN": -0.11}, {"member": "Co", "r²SCAN": -0.21, "PBEsol": -0.21, "RPBE": -0.16}, {"member": "Cu", "r²SCAN": -0.21, "PBEsol": -0.2, "RPBE": -0.18}, {"member": "Zn", "r²SCAN": -0.37, "PBEsol": -0.44, "RPBE": -0.35}, {"member": "Ge", "r²SCAN": -1.25, "PBEsol": -1.25, "RPBE": -1.15}, {"member": "Nb", "r²SCAN": -0.2, "PBEsol": -0.27, "RPBE": -0.19}, {"member": "Mo", "r²SCAN": -0.09, "PBEsol": -0.09, "RPBE": -0.08}, {"member": "Ru", "r²SCAN": -0.01, "PBEsol": -0.01, "RPBE": -0.01}, {"member": "Ag", "r²SCAN": -1.04, "PBEsol": -0.98, "RPBE": -1.02}, {"member": "In", "r²SCAN": -1.13, "PBEsol": -1.18, "RPBE": -1.14}, {"member": "Sn", "r²SCAN": -1.01, "PBEsol": -1.1, "RPBE": -1.03}, {"member": "Ta", "r²SCAN": -0.18, "PBEsol": -0.18, "RPBE": -0.16}, {"member": "W", "r²SCAN": -0.11, "PBEsol": -0.11, "RPBE": -0.1}, {"member": "Pt", "r²SCAN": -0.5, "PBEsol": -0.47, "RPBE": -0.48}, {"member": "Th", "r²SCAN": -3.05, "PBEsol": -3.0, "RPBE": -2.8}], "agreement": {"margin": 0.05, "PBEsol against r²SCAN": {"on_each_member's_sign": {"agree": 27, "disagree": 0, "too_close_to_tell": 1}, "on_each_pair's_order": {"agree": 356, "disagree": 2, "too_close_to_tell": 20}, "mean_difference": -0.0129, "mean_absolute_difference_as_percent_of_the_mean_size": 5.3, "mean_absolute_difference_in_changes_between_members_as_percent_of_their_mean_size": 9.3}, "RPBE against r²SCAN": {"on_each_member's_sign": {"agree": 27, "disagree": 0, "too_close_to_tell": 1}, "on_each_pair's_order": {"agree": 356, "disagree": 0, "too_close_to_tell": 22}, "mean_difference": 0.0643, "mean_absolute_difference_as_percent_of_the_mean_size": 7.6, "mean_absolute_difference_in_changes_between_members_as_percent_of_their_mean_size": 10.4}}}, {"quantity": "change in the ideal work of separation, in eV for each guest, when the boundary is parted into two free faces, with the guest in its lowest form on or just under either face", "methods_and_checks": [{"for": ["H", "B", "C", "N", "O", "F", "Mg", "Al", "Si", "P", "S", "Cl", "Sc", "Ti", "Cu", "Zn", "Ge", "Nb", "Mo", "Ru", "Ag", "In", "Sn", "Ta", "W", "Pt", "Th"], "about": "r²SCAN relaxations, from a learned potential's search, with the other methods as single points on those structures, scaled to their own lattices. They're at 0 K, with one guest in a small periodic cell. In our tests on 14 cases in metals, twice the area moved the lowest segregation energy by 0.04 eV on average (6% of the mean size, and at most 0.20 eV), and the change in the work of separation by 0.05 eV on average (5% of the mean size, and at most 0.39 eV). Harder searches on other potentials found a form over 0.05 eV lower, in the bulk or at the boundary, in none of 40 random cases, and on the faces in 1 of 40. This sort passed its lab check, of the sign of a guest's effect on cohesion in metals. Most of those measurements are loose, and the size of the change is unchecked."}, {"for": ["Mn", "Co"], "about": "r²SCAN relaxations, from a learned potential's search, with the other methods as single points on those structures, scaled to their own lattices. They're at 0 K, with one guest in a small periodic cell. In our tests on 14 cases in metals, twice the area moved the lowest segregation energy by 0.04 eV on average (6% of the mean size, and at most 0.20 eV), and the change in the work of separation by 0.05 eV on average (5% of the mean size, and at most 0.39 eV). Harder searches on other potentials found a form over 0.05 eV lower, in the bulk or at the boundary, in none of 40 random cases, and on the faces in 1 of 40. This sort passed its lab check, of the sign of a guest's effect on cohesion in metals. Most of those measurements are loose, and the size of the change is unchecked."}], "members": [{"member": "H", "note": "So its faces are metastable, and the value of a guest that disturbs them is unsure by up to about 0.5 eV.", "r²SCAN": -0.95, "PBEsol": -0.82, "RPBE": -0.85}, {"member": "B", "note": "So its faces are metastable, and the value of a guest that disturbs them is unsure by up to about 0.5 eV.", "r²SCAN": -0.23, "PBEsol": -0.15, "RPBE": -0.09}, {"member": "C", "note": "So its faces are metastable, and the value of a guest that disturbs them is unsure by up to about 0.5 eV.", "r²SCAN": -1.29, "PBEsol": -1.13, "RPBE": -1.16}, {"member": "N", "note": "So its faces are metastable, and the value of a guest that disturbs them is unsure by up to about 0.5 eV.", "r²SCAN": -2.19, "PBEsol": -2.21, "RPBE": -2.22}, {"member": "O", "note": "A form on the faces that relaxed about 0.3 eV lower isn't counted, since in it the guest and another defect lie apart. So its faces are metastable, and the value of a guest that disturbs them is unsure by up to about 0.5 eV.", "r²SCAN": -2.82, "PBEsol": -2.95, "RPBE": -2.85}, {"member": "F", "note": "A form on the faces that relaxed about 0.2 eV lower isn't counted, since in it the guest and another defect lie apart. So its faces are metastable, and the value of a guest that disturbs them is unsure by up to about 0.5 eV.", "r²SCAN": -3.74, "PBEsol": -3.91, "RPBE": -3.83}, {"member": "Mg", "note": "So its faces are metastable, and the value of a guest that disturbs them is unsure by up to about 0.5 eV.", "r²SCAN": -1.18, "PBEsol": -1.38, "RPBE": -0.94}, {"member": "Al", "note": "So its faces are metastable, and the value of a guest that disturbs them is unsure by up to about 0.5 eV.", "r²SCAN": -0.57, "PBEsol": -0.69, "RPBE": -0.42}, {"member": "Si", "note": "Relaxed again without the guest, the host of the lowest form on the faces ends in another form, 0.36 eV below the clean parted cell in r²SCAN. The guest's energies there count from that host. If it takes that form only once the guest has gone, they're too high by as much. So its faces are metastable, and the value of a guest that disturbs them is unsure by up to about 0.5 eV.", "r²SCAN": -0.69, "PBEsol": -0.72, "RPBE": -0.56}, {"member": "P", "note": "So its faces are metastable, and the value of a guest that disturbs them is unsure by up to about 0.5 eV.", "r²SCAN": -1.97, "PBEsol": -1.8, "RPBE": -1.84}, {"member": "S", "note": "So its faces are metastable, and the value of a guest that disturbs them is unsure by up to about 0.5 eV.", "r²SCAN": -3.58, "PBEsol": -3.46, "RPBE": -3.37}, {"member": "Cl", "note": "So its faces are metastable, and the value of a guest that disturbs them is unsure by up to about 0.5 eV.", "r²SCAN": -5.25, "PBEsol": -5.19, "RPBE": -4.98}, {"member": "Sc", "note": "So its faces are metastable, and the value of a guest that disturbs them is unsure by up to about 0.5 eV.", "r²SCAN": -0.65, "PBEsol": -0.79, "RPBE": -0.47}, {"member": "Ti", "note": "So its faces are metastable, and the value of a guest that disturbs them is unsure by up to about 0.5 eV.", "r²SCAN": -0.17, "PBEsol": -0.16, "RPBE": -0.16}, {"member": "Mn", "r²SCAN": -0.87}, {"member": "Co", "note": "So its faces are metastable, and the value of a guest that disturbs them is unsure by up to about 0.5 eV.", "r²SCAN": -0.62, "PBEsol": -0.35, "RPBE": -0.4}, {"member": "Cu", "note": "So its faces are metastable, and the value of a guest that disturbs them is unsure by up to about 0.5 eV.", "r²SCAN": -1.09, "PBEsol": -1.22, "RPBE": -1.1}, {"member": "Zn", "note": "So its faces are metastable, and the value of a guest that disturbs them is unsure by up to about 0.5 eV.", "r²SCAN": -1.19, "PBEsol": -1.29, "RPBE": -1.18}, {"member": "Ge", "note": "Relaxed again without the guest, the host of the lowest form on the faces ends in another form, 0.36 eV below the clean parted cell in r²SCAN. The guest's energies there count from that host. If it takes that form only once the guest has gone, they're too high by as much. So its faces are metastable, and the value of a guest that disturbs them is unsure by up to about 0.5 eV.", "r²SCAN": -1.44, "PBEsol": -1.49, "RPBE": -1.32}, {"member": "Nb", "note": "So its faces are metastable, and the value of a guest that disturbs them is unsure by up to about 0.5 eV.", "r²SCAN": -0.1, "PBEsol": -0.02, "RPBE": -0.09}, {"member": "Mo", "note": "So its faces are metastable, and the value of a guest that disturbs them is unsure by up to about 0.5 eV.", "r²SCAN": -0.1, "PBEsol": -0.09, "RPBE": -0.1}, {"member": "Ru", "note": "So its faces are metastable, and the value of a guest that disturbs them is unsure by up to about 0.5 eV.", "r²SCAN": -0.03, "PBEsol": -0.02, "RPBE": -0.03}, {"member": "Ag", "note": "So its faces are metastable, and the value of a guest that disturbs them is unsure by up to about 0.5 eV.", "r²SCAN": -1.39, "PBEsol": -1.43, "RPBE": -1.37}, {"member": "In", "note": "So its faces are metastable, and the value of a guest that disturbs them is unsure by up to about 0.5 eV.", "r²SCAN": -1.67, "PBEsol": -1.81, "RPBE": -1.57}, {"member": "Sn", "note": "So its faces are metastable, and the value of a guest that disturbs them is unsure by up to about 0.5 eV.", "r²SCAN": -2.17, "PBEsol": -2.25, "RPBE": -2.0}, {"member": "Ta", "note": "So its faces are metastable, and the value of a guest that disturbs them is unsure by up to about 0.5 eV.", "r²SCAN": -0.13, "PBEsol": -0.13, "RPBE": -0.13}, {"member": "W", "note": "So its faces are metastable, and the value of a guest that disturbs them is unsure by up to about 0.5 eV.", "r²SCAN": -0.12, "PBEsol": -0.12, "RPBE": -0.12}, {"member": "Pt", "note": "So its faces are metastable, and the value of a guest that disturbs them is unsure by up to about 0.5 eV.", "r²SCAN": -0.5, "PBEsol": -0.53, "RPBE": -0.5}, {"member": "Th", "note": "So its faces are metastable, and the value of a guest that disturbs them is unsure by up to about 0.5 eV.", "r²SCAN": -2.45, "PBEsol": -2.38, "RPBE": -1.95}], "agreement": {"margin": 0.05, "PBEsol against r²SCAN": {"on_each_member's_sign": {"agree": 26, "disagree": 0, "too_close_to_tell": 2}, "on_each_pair's_order": {"agree": 352, "disagree": 4, "too_close_to_tell": 22}, "mean_difference": -0.0075, "mean_absolute_difference_as_percent_of_the_mean_size": 6.7, "mean_absolute_difference_in_changes_between_members_as_percent_of_their_mean_size": 9.6}, "RPBE against r²SCAN": {"on_each_member's_sign": {"agree": 27, "disagree": 0, "too_close_to_tell": 1}, "on_each_pair's_order": {"agree": 351, "disagree": 5, "too_close_to_tell": 22}, "mean_difference": 0.0957, "mean_absolute_difference_as_percent_of_the_mean_size": 7.8, "mean_absolute_difference_in_changes_between_members_as_percent_of_their_mean_size": 9.6}}}]}